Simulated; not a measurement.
{"material": "amorphous Ge₃₀Se₇₀", "family": "chalcogenide glasses", "design": {"Ge": 30, "As": 0, "Sb": 0, "Si": 0, "Ga": 0, "chalcogens": {"Se": 100}}, "nominal_atomic_percent": {"Ge": 30, "Se": 70.0}, "method": "One small cell of this glass, which a learned potential quenched from the melt. r²SCAN-D3 in the DFT code relaxed the atoms without spin, in a cell whose volume the potential had set, and HSE06 was run on the result. A gap lies between a cell's highest filled and lowest empty levels at Γ. The gap without tail states leaves about four orbitals per hundred atoms out of each band. The formation energy is from the elements' crystals, with no correction. The quench is many orders of magnitude faster than any real melt's, and the glass has no hydrogen or pores, so a deposited film may be denser or lighter. This composition may crystallise or unmix when it is really melted. In tests r²SCAN-D3 lowered the potential's resting cells by 20 to 75 meV/atom, so the potential's structures are approximate.", "check_against_measurements": "None of these values has been checked against measurements.", "atoms_in_the_cell": {"Ge": 24, "Se": 56}, "shows_crystalline_order": false, "formation_energy_ev_per_atom": -0.169, "r2scan_gap_ev": 1.261, "r2scan_gap_without_tail_states_ev": 1.845, "hse06_gap_ev": 1.81, "hse06_gap_without_tail_states_ev": 2.451, "relaxation": {"converged": true, "steps": 18, "energy_change_ev": -2.728, "largest_force_left_ev_per_angstrom": 0.045}, "structure_from_the_learned_potential": {"cubic_cell_side_angstrom": 13.798, "positions_angstrom": {"Ge": [[11.999, 10.031, 11.311], [3.272, 13.291, 13.563], [0.046, 8.539, 4.148], [8.029, 7.413, 7.013], [6.264, 6.282, 4.719], [11.271, 7.286, 5.214], [11.464, 5.272, 2.307], [4.778, 5.87, 2.05], [8.273, 12.517, 1.94], [6.344, 10.305, 8.524], [4.755, 12.378, 2.25], [11.726, 6.443, 12.216], [3.906, 7.511, 12.872], [11.989, 2.978, 10.891], [7.262, 13.283, 8.473], [11.184, 2.875, 0.086], [0.591, 0.733, 6.267], [5.043, 4.15, 12.549], [10.259, 0.855, 3.08], [13.254, 11.674, 8.012], [9.647, 10.158, 13.313], [10.69, 0.518, 6.972], [4.79, 1.164, 10.575], [1.721, 0.307, 3.018]], "Se": [[5.359, 0.917, 8.247], [9.839, 5.868, 4.055], [13.074, 7.931, 10.878], [10.343, 12.263, 3.063], [9.281, 0.717, 8.887], [3.188, 13.292, 11.189], [12.816, 12.04, 10.319], [7.013, 5.396, 2.645], [13.702, 1.799, 9.793], [9.759, 5.704, 11.1], [6.645, 11.384, 3.239], [9.591, 4.265, 1.021], [10.387, 7.601, 7.396], [4.008, 10.243, 8.036], [1.045, 8.708, 1.999], [8.18, 1.093, 1.947], [1.486, 12.871, 7.658], [3.578, 9.49, 11.573], [3.668, 3.232, 10.851], [7.129, 8.14, 9.085], [11.62, 9.35, 4.098], [4.763, 8.089, 1.18], [10.015, 1.943, 5.187], [3.772, 11.09, 0.514], [11.343, 7.401, 0.676], [13.484, 6.379, 5.057], [13.789, 9.373, 7.598], [3.256, 12.601, 4.056], [7.19, 5.213, 6.601], [4.981, 0.592, 1.019], [12.962, 4.29, 12.749], [11.347, 12.074, 6.587], [6.772, 11.828, 10.302], [13.531, 13.616, 4.26], [12.171, 1.65, 1.857], [1.332, 6.43, 1.507], [7.175, 3.1, 12.7], [7.404, 11.572, 6.809], [10.872, 4.453, 9.418], [10.485, 1.565, 12.068], [3.944, 6.073, 4.289], [3.39, 8.476, 9.45], [2.342, 2.319, 5.883], [5.638, 6.312, 11.795], [9.693, 9.651, 10.989], [12.685, 1.984, 7.561], [11.922, 10.783, 13.587], [1.756, 6.449, 12.985], [9.095, 8.211, 0.76], [3.904, 4.022, 0.848], [8.021, 11.863, 13.479], [1.346, 9.794, 5.702], [6.847, 0.961, 11.764], [1.184, 0.177, 0.686], [2.254, 2.579, 3.542], [7.063, 8.496, 5.123]]}}, "structure_relaxed_by_dft": {"cubic_cell_side_angstrom": 13.798, "positions_angstrom": {"Ge": [[12.239, 9.903, 11.451], [3.042, 13.183, 13.407], [13.745, 8.446, 4.421], [8.198, 7.562, 7.202], [6.517, 6.575, 4.831], [11.296, 6.859, 5.461], [11.414, 4.892, 2.534], [5.18, 6.153, 2.062], [8.126, 12.41, 1.656], [6.408, 10.645, 8.356], [4.527, 12.25, 2.079], [11.806, 6.337, 12.455], [4.068, 7.696, 12.755], [12.368, 2.722, 10.99], [7.168, 13.666, 8.407], [11.097, 2.874, 0.165], [0.21, 0.756, 6.014], [5.102, 4.239, 12.505], [10.063, 0.636, 2.878], [13.148, 11.807, 8.209], [9.798, 10.074, 13.231], [10.483, 0.595, 6.815], [4.699, 1.172, 10.667], [1.41, 0.089, 2.772]], "Se": [[5.174, 1.235, 8.338], [10.033, 5.126, 4.558], [13.232, 7.709, 11.039], [10.231, 12.052, 2.68], [9.068, 1.3, 8.607], [3.233, 13.143, 11.053], [13.098, 11.95, 10.578], [7.365, 5.673, 2.83], [0.247, 1.548, 10.19], [9.971, 5.459, 11.218], [6.483, 11.43, 3.079], [9.461, 4.202, 1.1], [10.514, 7.402, 7.649], [4.074, 10.349, 7.92], [1.326, 8.828, 2.531], [8.167, 0.993, 1.488], [1.207, 13.159, 7.631], [3.793, 9.635, 11.415], [3.383, 2.948, 11.522], [7.325, 8.596, 9.124], [11.418, 8.857, 4.164], [5.278, 8.235, 0.91], [9.054, 1.116, 4.978], [3.434, 10.963, 0.386], [11.448, 7.343, 0.858], [13.614, 6.294, 5.406], [13.745, 9.546, 7.798], [2.976, 12.455, 3.842], [7.046, 5.5, 6.858], [4.733, 0.481, 0.88], [13.01, 4.242, 13.067], [11.156, 12.104, 6.896], [6.924, 12.116, 10.167], [13.326, 13.265, 4.141], [12.039, 1.819, 2.142], [1.795, 6.615, 1.775], [7.224, 3.336, 11.937], [7.209, 12.077, 6.62], [11.384, 4.463, 9.649], [10.662, 1.488, 12.154], [4.227, 6.559, 4.215], [3.593, 8.534, 9.259], [2.061, 2.168, 5.517], [5.388, 6.285, 11.381], [9.968, 9.526, 10.944], [12.252, 2.164, 6.746], [12.016, 10.77, 13.676], [1.811, 6.977, 13.288], [9.245, 8.134, 0.727], [4.273, 4.261, 0.952], [7.965, 11.539, 13.28], [1.175, 9.877, 5.842], [6.764, 1.039, 11.857], [0.886, 0.047, 0.433], [1.791, 2.395, 3.211], [7.613, 8.676, 5.205]]}}, "run_times": ["a learned potential's quench at 0.5 K/ps in LAMMPS, 4 melts to a run, 4 runs (400 atoms): 4,397 to 7,446 s each on 4 vCPUs (AMD EPYC).", "a learned potential's quench of 6 small cells in LAMMPS (80 atoms): 200 s on 4 vCPUs (AMD EPYC).", "r²SCAN-D3 relaxation, 6 runs (80 atoms): 213 to 434 s each on 16 vCPUs (Intel Xeon).", "r²SCAN-D3 single point, 6 runs (80 atoms): 15 to 39 s each on 16 vCPUs (Intel Xeon).", "HSE06 single point, 6 runs (80 atoms): 63 to 118 s each on 16 vCPUs (Intel Xeon)."]}